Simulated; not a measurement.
{"subject": "Diffusion of H as an interstitial, at charge 0, along the Σ19 (331)[1-10] symmetric tilt boundary of Si (diamond)", "series": ["Interstitials diffusing along the Σ19 (331)[1-10] symmetric tilt boundary of Si (diamond), in which the moving element or its charge changes", "Diffusion of H as an interstitial, at charge 0, along grain boundaries of Si (diamond), in which the boundary changes"], "method": "Plane-wave PAW r²SCAN, at a cutoff of 510 eV, with no spin–orbit coupling, zero-point energy, tunnelling or entropy. The periodic cell has 156 sites and one defect, 10.2 Å from its images. Its size is fixed, as are the atoms at its second boundary, 16.3 Å away. The perfect crystal's cell has 216 sites, and meshes that are about as dense. A learned potential proposed the defect's forms and the hops between them, some of several atoms at once, within about 4.5 Å of the boundary. An optimiser of ours then relaxed on r²SCAN's forces the forms that might be lowest, and the forms and saddles of the lowest routes, aiming at 0.03 eV/Å, on 5 k-points and with a Gaussian smearing of 0.01 eV. Each relaxed hop was traced from end to end, in steps that move no atom by more than about 0.7 Å, so a short one may have no points but its ends and its top. No frequencies were calculated. Each energy is a single point on 5 k-points, with a search for lower electronic states, extrapolated from a smearing of 0.01 eV. In the hybrids that search is the program's lighter one. The other methods are such single points on r²SCAN's deciding structures, on 5 k-points, scaled to their own volume of Si: HSE06 (480 eV, lengths × 0.999), DD-PBE0 (480 eV, lengths × 1.0024) and PBEsol (480 eV, lengths × 0.9978). Lengths, charges and moments are r²SCAN's. DD-PBE0 is a dielectric-dependent hybrid, whose share of exact exchange, 0.085, is one over r²SCAN's electronic permittivity of the host. Levels are means over the k-points, counted from the perfect crystal's valence edge. One with little share near the defect is the host's. A route is a chain of hops that carries H on without end, at least partly along the named direction, and its migration barrier is its highest point over that defect's lowest form. Each migration barrier counts from the lowest state in its own cell, so where the boundary binds the mover it can have a higher one than the crystal and still carry more.", "known_errors": "In random cases with a gap, a second search, twice as hard and on another potential, changed the easiest direction's value by 0.14 eV on average (10% of the mean value), and by over 0.1 eV in 2 of 12, and the other direction's by 0.05 eV on average (3% of the mean value), and by over 0.1 eV in 1 of 10. In tests, mostly of metals' grain boundaries, a new search in a cell of about twice the area changed the easiest direction's value by 0.15 eV on average (8% of the mean value), and by over 0.1 eV in 7 of 12, and the other direction's by 0.13 eV on average (6% of the mean value), and by over 0.1 eV in 3 of 11. One ordered boundary or interface at 0 K isn't a real one, which is more disordered and has many routes.", "lab_check": "Too few measurements could be compared to pass or fail our migration barriers in semiconductors. The mean error of r²SCAN was 1.39 eV for 5 activation energies of guests in polycrystalline Si, two of them of one guest (51% of their size, with 4 of ours too low). A dopant's measured one includes the cost of forming the defect that carries it, which a migration barrier doesn't. Counted instead from the dopant on its site, as we did only afterwards, As's two values are 30 and 33% too low.", "clean_boundary": {"method": "r²SCAN", "crystal": "diamond", "sigma": 19, "disorientation_deg": 26.53, "energy_J_m2": 0.342, "excess_volume_A": 0.04, "work_of_separation_J_m2": 3.09, "roomiest_hole_radius_A": 2.69, "roomiest_hole_radius_in_the_bulk_A": 2.36, "repeat_in_coincidence_cells": 1, "found_by": "A search of 798 trials on interatomic potentials, ranked by the learned PET-MAD, varied the grains' slide, the boundary's number of atoms and its repeat, at the crystal's composition. r²SCAN relaxed the lowest candidates, and this is the lowest of those that ended soundly, or the simplest that ties with it."}, "gap_of_the_perfect_crystal_eV": {"r²SCAN": 0.77, "HSE06": 1.14, "DD-PBE0": 0.99, "PBEsol": 0.47}, "doubts": ["Some of these results are doubtful; see the notes after them."], "in_the_perfect_crystal": [{"defect": "H as an interstitial", "searched": {"PET-MAD": {"starts": 51, "forms": 2, "paths": 10}, "r²SCAN": {"forms": 1, "paths": 1}}, "forms": [{"form": "A", "H": {"neighbours_A": {"Si": [1.62, 1.62]}, "next_atom_beyond_those_A": 3.05, "Voronoi_volume_A3": 18.7, "moment_muB": 0.02}, "levels": {"r²SCAN": {"highest_filled": {"eV": 0.7, "share_near_the_defect": 0.43}, "lowest_empty": {"eV": 0.92, "share_near_the_defect": 0.15}, "cell_moment_muB": 1.0}, "HSE06": {"highest_filled": {"eV": 0.96, "share_near_the_defect": 0.46}, "lowest_empty": {"eV": 1.29, "share_near_the_defect": 0.14}, "cell_moment_muB": 1.0}}, "over_the_lowest_form_eV": {"r²SCAN": 0.0}}], "main_hops": [{"hop": 1, "between_forms": ["A", "A"], "atoms_that_move_A": [["H", 1.93]], "H_at_the_top": {"neighbours_A": {"Si": [1.65, 1.65]}, "next_atom_beyond_those_A": 2.4, "Voronoi_volume_A3": 14.8, "Bader_charge_e": -0.8, "moment_muB": 0.03}, "levels": {"r²SCAN": {"highest_filled": {"eV": 0.89, "share_near_the_defect": 0.2}, "lowest_empty": {"eV": 0.95, "share_near_the_defect": 0.1}, "cell_moment_muB": 0.47}, "HSE06": {"highest_filled": {"eV": 1.07, "share_near_the_defect": 0.43}, "lowest_empty": {"eV": 1.29, "share_near_the_defect": 0.13}, "cell_moment_muB": 1.0}}, "top_over_its_two_ends_eV": {"r²SCAN": [0.39, 0.39]}, "top_over_the_lowest_form_eV": {"r²SCAN": 0.39}}], "lowest_route_in_any_direction": {"hops_in_a_repeat": 2, "repeat_A": 3.85, "highest_hop": 1, "migration_barrier_eV": {"r²SCAN": 0.39, "HSE06": 0.4, "DD-PBE0": 0.39, "PBEsol": 0.23}}}], "at_the_boundary": [{"defect": "H as an interstitial", "searched": {"PET-MAD": {"starts": 109, "forms": 29, "paths": 376}, "r²SCAN": {"forms": 11, "paths": 9, "further_tops_looked_at": 47}}, "forms": [{"form": "A", "H": {"height_A": 0.91, "neighbours_A": {"Si": [1.62, 1.74]}, "next_atom_beyond_those_A": 3.05, "Voronoi_volume_A3": 21.2, "moment_muB": 0.03}, "levels": {"r²SCAN": {"highest_filled": {"eV": 0.54, "share_near_the_defect": 0.49}, "lowest_empty": {"eV": 0.95, "share_near_the_defect": 0.22}, "cell_moment_muB": 1.0}, "HSE06": {"highest_filled": {"eV": 0.73, "share_near_the_defect": 0.52}, "lowest_empty": {"eV": 1.33, "share_near_the_defect": 0.2}, "cell_moment_muB": 1.0}}, "over_the_lowest_form_eV": {"r²SCAN": 0.0}}, {"form": "B", "H": {"height_A": 0.01, "neighbours_A": {"Si": [1.54]}, "next_atom_beyond_those_A": 2.47, "Voronoi_volume_A3": 19.7, "moment_muB": 0.09}, "levels": {"r²SCAN": {"highest_filled": {"eV": 0.06, "share_near_the_defect": 0.42}, "lowest_empty": {"eV": 0.54, "share_near_the_defect": 0.44}, "cell_moment_muB": 1.0}}, "over_the_lowest_form_eV": {"r²SCAN": 0.07}}, {"form": "C", "H": {"height_A": 0.0, "neighbours_A": {"Si": [1.64, 1.65]}, "next_atom_beyond_those_A": 2.97, "Voronoi_volume_A3": 20.1, "moment_muB": -0.0}, "levels": {"r²SCAN": {"highest_filled": {"eV": 1.01, "share_near_the_defect": 0.12}, "lowest_empty": {"eV": 1.08, "share_near_the_defect": 0.15}, "cell_moment_muB": -0.08}}, "over_the_lowest_form_eV": {"r²SCAN": 0.17}}, {"form": "D", "H": {"height_A": 1.55, "neighbours_A": {"Si": [1.6, 1.62]}, "next_atom_beyond_those_A": 2.91, "Voronoi_volume_A3": 17.4, "moment_muB": -0.0}, "levels": {"r²SCAN": {"highest_filled": {"eV": 0.89, "share_near_the_defect": 0.32}, "lowest_empty": {"eV": 1.03, "share_near_the_defect": 0.05}, "cell_moment_muB": -0.2}}, "over_the_lowest_form_eV": {"r²SCAN": 0.28}}, {"form": "E", "H": {"height_A": 1.31, "neighbours_A": {"Si": [1.58, 1.62]}, "next_atom_beyond_those_A": 2.53, "Voronoi_volume_A3": 15.5, "moment_muB": -0.0}, "levels": {"r²SCAN": {"highest_filled": {"eV": 0.9, "share_near_the_defect": 0.17}, "lowest_empty": {"eV": 1.01, "share_near_the_defect": 0.08}}}, "over_the_lowest_form_eV": {"r²SCAN": 0.37}}, {"form": "F", "H": {"height_A": 1.65, "neighbours_A": {"Si": [1.6]}, "next_atom_beyond_those_A": 2.48, "Voronoi_volume_A3": 14.2, "moment_muB": 0.13}, "levels": {"r²SCAN": {"highest_filled": {"eV": 0.0, "share_near_the_defect": 0.45}, "lowest_empty": {"eV": 0.55, "share_near_the_defect": 0.47}, "cell_moment_muB": 1.0}}, "over_the_lowest_form_eV": {"r²SCAN": 0.46}}], "main_hops": [{"hop": 1, "between_forms": ["D", "D"], "atoms_that_move_A": [["H", 1.94]], "H_at_the_top": {"height_A": 1.71, "neighbours_A": {"Si": [1.59, 1.75]}, "next_atom_beyond_those_A": 2.31, "Voronoi_volume_A3": 14.1, "moment_muB": -0.0}, "levels": {"r²SCAN": {"highest_filled": {"eV": 0.82, "share_near_the_defect": 0.44}, "lowest_empty": {"eV": 1.01, "share_near_the_defect": 0.11}, "cell_moment_muB": -0.01}, "HSE06": {"highest_filled": {"eV": 1.39, "share_near_the_defect": 0.1}, "lowest_empty": {"eV": 1.4, "share_near_the_defect": 0.11}, "cell_moment_muB": 0.2}}, "top_over_its_two_ends_eV": {"r²SCAN": [0.23, 0.23]}, "top_over_the_lowest_form_eV": {"r²SCAN": 0.5}}, {"hop": 2, "between_forms": ["D", "D"], "atoms_that_move_A": [["H", 1.91]], "H_at_the_top": {"height_A": 1.25, "neighbours_A": {"Si": [1.6, 1.73]}, "next_atom_beyond_those_A": 2.36, "Voronoi_volume_A3": 15.4, "moment_muB": 0.0}, "levels": {"r²SCAN": {"highest_filled": {"eV": 0.82, "share_near_the_defect": 0.42}, "lowest_empty": {"eV": 1.02, "share_near_the_defect": 0.11}, "cell_moment_muB": 0.1}, "HSE06": {"highest_filled": {"eV": 1.21, "share_near_the_defect": 0.4}, "lowest_empty": {"eV": 1.4, "share_near_the_defect": 0.09}, "cell_moment_muB": 0.18}}, "top_over_its_two_ends_eV": {"r²SCAN": [0.24, 0.24]}, "top_over_the_lowest_form_eV": {"r²SCAN": 0.52}}, {"hop": 3, "between_forms": ["E", "F"], "atoms_that_move_A": [["H", 1.1]], "H_at_the_top": {"height_A": 1.61, "neighbours_A": {"Si": [1.59]}, "next_atom_beyond_those_A": 2.01, "Voronoi_volume_A3": 14.4, "moment_muB": 0.11}, "levels": {"r²SCAN": {"highest_filled": {"eV": 0.55, "share_near_the_defect": 0.58}, "lowest_empty": {"eV": 0.93, "share_near_the_defect": 0.37}, "cell_moment_muB": 1.0}}, "top_over_its_two_ends_eV": {"r²SCAN": [0.19, 0.1]}, "top_over_the_lowest_form_eV": {"r²SCAN": 0.56}}, {"hop": 4, "between_forms": ["F", "A"], "atoms_that_move_A": [["H", 2.52]], "H_at_the_top": {"height_A": 1.68, "neighbours_A": {"Si": [1.84, 1.94]}, "next_atom_beyond_those_A": 2.28, "Voronoi_volume_A3": 14.3, "moment_muB": 0.17}, "levels": {"r²SCAN": {"highest_filled": {"eV": -0.12, "share_near_the_defect": 0.51}, "lowest_empty": {"eV": 0.39, "share_near_the_defect": 0.56}, "cell_moment_muB": 1.0}}, "top_over_its_two_ends_eV": {"r²SCAN": [0.14, 0.6]}, "top_over_the_lowest_form_eV": {"r²SCAN": 0.6}}, {"hop": 5, "between_forms": ["D", "E"], "atoms_that_move_A": [["H", 2.23]], "H_at_the_top": {"height_A": 0.99, "neighbours_A": {"Si": [1.73, 1.93, 2.1]}, "next_atom_beyond_those_A": 2.53, "Voronoi_volume_A3": 13.1, "moment_muB": -0.03}, "levels": {"r²SCAN": {"highest_filled": {"eV": 0.59, "share_near_the_defect": 0.6}, "lowest_empty": {"eV": 1.03, "share_near_the_defect": 0.05}, "cell_moment_muB": -0.2}, "HSE06": {"highest_filled": {"eV": 0.49, "share_near_the_defect": 0.67}, "lowest_empty": {"eV": 1.14, "share_near_the_defect": 0.51}, "cell_moment_muB": 1.0}}, "top_over_its_two_ends_eV": {"r²SCAN": [0.34, 0.25]}, "top_over_the_lowest_form_eV": {"r²SCAN": 0.62}}, {"hop": 6, "between_forms": ["C", "B"], "atoms_that_move_A": [["H", 2.69]], "H_at_the_top": {"height_A": 0.25, "neighbours_A": {"Si": [2.28, 2.34, 2.51, 2.65, 2.65]}, "next_atom_beyond_those_A": 2.9, "Voronoi_volume_A3": 19.2, "moment_muB": 0.31}, "levels": {"r²SCAN": {"highest_filled": {"eV": -0.22, "share_near_the_defect": 0.37}, "lowest_empty": {"eV": 0.47, "share_near_the_defect": 0.6}, "cell_moment_muB": 1.0}, "HSE06": {"highest_filled": {"eV": -0.21, "share_near_the_defect": 0.38}, "lowest_empty": {"eV": 0.78, "share_near_the_defect": 0.62}, "cell_moment_muB": 1.0}}, "top_over_its_two_ends_eV": {"r²SCAN": [0.48, 0.58]}, "top_over_the_lowest_form_eV": {"r²SCAN": 0.65}}], "lowest_route_along_[1-10]": {"hops_in_a_repeat": 2, "repeat_A": {"[1-10]": 3.85, "[11-6]": 0.0}, "highest_hop": 2, "migration_barrier_eV": {"r²SCAN": 0.52, "HSE06": 0.54, "DD-PBE0": 0.49, "PBEsol": 0.29}}, "lowest_route_along_[11-6]": {"hops_in_a_repeat": 7, "repeat_A": {"[1-10]": 5.78, "[11-6]": 8.39}, "highest_hop": 6, "migration_barrier_eV": {"r²SCAN": 0.65, "HSE06": 0.64, "DD-PBE0": 0.63, "PBEsol": 0.45}}}], "result": {"in the perfect crystal": {"migration_barrier_eV": {"r²SCAN": 0.39, "HSE06": 0.4, "DD-PBE0": 0.39, "PBEsol": 0.23}}, "along [1-10]": {"migration_barrier_eV": {"r²SCAN": 0.52, "HSE06": 0.54, "DD-PBE0": 0.49, "PBEsol": 0.29}}, "along [11-6]": {"migration_barrier_eV": {"r²SCAN": 0.65, "HSE06": 0.64, "DD-PBE0": 0.63, "PBEsol": 0.45}}, "segregation_energy_eV_negative_if_bound": {"r²SCAN": -0.44, "HSE06": -0.46, "DD-PBE0": -0.42, "PBEsol": -0.32}, "easiest_top_over_the_lowest_state_in_the_perfect_crystal_eV": {"r²SCAN": 0.08, "HSE06": 0.08, "DD-PBE0": 0.07, "PBEsol": -0.03}, "easiest_direction_less_the_perfect_crystal_eV": {"r²SCAN": 0.13, "HSE06": 0.14, "DD-PBE0": 0.1, "PBEsol": 0.06}, "agreement": "The methods agree on the sign. In r²SCAN, HSE06, DD-PBE0 and PBEsol the migration barrier is higher along the boundary. They span 0.08 eV, or 57% of the largest.", "with_the_segregation_energy_counted": {"about": "That difference plus the segregation energy is the change in the activation energy of the flux that this defect carries, while it's dilute and in equilibrium with the perfect crystal. A strongly bound one soon fills its sites, and then gains less. Another defect may carry more.", "easiest_direction_less_the_perfect_crystal_eV": {"r²SCAN": -0.31, "HSE06": -0.32, "DD-PBE0": -0.31, "PBEsol": -0.25}, "agreement": "The methods agree on the sign. In r²SCAN, HSE06, DD-PBE0 and PBEsol that flux has a lower activation energy along the boundary. They span 0.07 eV, or 22% of the largest."}, "log10_rates": {"about": "The common logarithm of (kT/h) exp(−E/kT), per second, with that migration barrier as E. The prefactor is assumed, and entropies and correlation are left out, so it may be off by a few powers of ten. It's for a defect that is already there.", "at_400_C": {"easiest direction": {"r²SCAN": 9.3, "HSE06": 9.1, "DD-PBE0": 9.5, "PBEsol": 11.0, "spread": 1.9}, "perfect crystal": {"r²SCAN": 10.2, "HSE06": 10.2, "DD-PBE0": 10.2, "PBEsol": 11.4, "spread": 1.2}}, "at_1000_C": {"easiest direction": {"r²SCAN": 11.4, "HSE06": 11.3, "DD-PBE0": 11.5, "PBEsol": 12.3, "spread": 1.0}, "perfect crystal": {"r²SCAN": 11.9, "HSE06": 11.8, "DD-PBE0": 11.9, "PBEsol": 12.5, "spread": 0.7}}}}, "structures": {"of": "H as an interstitial, at the boundary, relaxed in r²SCAN", "cell_A": [[5.7745, 8.3901, 0.0], [-5.7745, 8.3901, 0.0], [0.0, 0.0, 32.5489]], "boundary_at_z_A": 16.27, "symbols": "Si Si Si Si Si Si Si Si Si Si Si Si Si Si Si Si Si Si Si Si Si Si Si Si Si Si Si Si Si Si Si Si Si Si Si Si Si Si Si Si Si Si Si Si Si Si Si Si Si Si Si Si Si Si Si Si Si Si Si Si Si Si Si Si Si Si Si Si Si Si Si Si Si Si Si Si Si Si Si Si Si Si Si Si Si Si Si Si Si Si Si Si Si Si Si Si Si Si Si Si Si Si Si Si Si Si Si Si Si Si Si Si Si Si Si Si Si Si Si Si Si Si Si Si Si Si Si Si Si Si Si Si Si Si Si Si Si Si Si Si Si Si Si Si Si Si Si Si Si Si Si Si Si Si Si Si H", "lowest_form_A": [[1.92, 5.89, 0.0], [0.0, 4.56, 0.0], [1.92, 0.4, 1.19], [1.92, 7.52, 1.65], [1.92, 7.52, 30.9], [1.92, 0.4, 31.36], [0.0, 14.28, 0.0], [-1.92, 12.95, 0.0], [0.0, 8.79, 1.19], [0.0, 15.91, 1.65], [0.0, 15.91, 30.9], [0.0, 8.79, 31.36], [3.85, 14.28, 0.0], [1.92, 12.95, 0.0], [3.85, 8.79, 1.19], [3.85, 15.91, 1.65], [3.85, 15.91, 30.9], [3.85, 8.79, 31.36], [-0.0, 3.56, 2.19], [1.92, 2.27, 2.58], [1.93, 6.59, 3.74], [-0.0, 5.26, 3.89], [1.93, 1.36, 4.78], [0.0, 0.04, 5.17], [-0.0, 4.39, 6.08], [1.93, 3.08, 6.38], [1.93, 7.54, 7.34], [0.0, 6.2, 7.61], [1.93, 2.21, 8.56], [0.01, 0.89, 8.89], [0.0, 5.33, 9.81], [1.93, 4.01, 10.08], [1.93, 8.37, 11.07], [-0.02, 7.07, 11.4], [1.93, 3.11, 12.25], [-0.0, 1.81, 12.52], [-0.04, 6.19, 13.6], [1.93, 4.97, 13.65], [0.02, 0.88, 14.63], [0.0, 8.0, 15.08], [-0.02, 2.47, 16.32], [1.93, 3.69, 16.66], [0.02, 7.95, 17.47], [-0.01, 0.83, 17.95], [1.93, 4.79, 18.71], [0.0, 6.11, 18.92], [-0.0, 1.77, 20.05], [1.93, 3.08, 20.32], [0.0, 7.02, 21.13], [1.93, 8.34, 21.48], [1.93, 3.97, 22.48], [0.0, 5.3, 22.75], [0.0, 0.85, 23.65], [1.93, 2.17, 23.98], [0.0, 6.18, 24.94], [1.93, 7.51, 25.22], [1.93, 3.05, 26.16], [0.0, 4.37, 26.47], [0.0, 0.03, 27.38], [1.93, 1.34, 27.77], [0.0, 5.24, 28.66], [1.93, 6.58, 28.81], [1.92, 2.26, 29.97], [-0.0, 3.56, 30.36], [-1.92, 11.95, 2.2], [0.0, 10.66, 2.59], [0.0, 14.98, 3.74], [-1.92, 13.65, 3.89], [0.0, 9.75, 4.8], [-1.92, 8.43, 5.17], [-1.92, 12.78, 6.08], [0.0, 11.47, 6.43], [0.0, 15.93, 7.33], [-1.92, 14.59, 7.61], [0.0, 10.6, 8.62], [-1.93, 9.28, 8.89], [-1.92, 13.72, 9.81], [0.0, 12.41, 10.16], [0.02, 16.77, 11.05], [-1.9, 15.46, 11.4], [0.0, 11.54, 12.36], [-1.92, 10.2, 12.52], [-1.87, 14.58, 13.6], [0.0, 13.22, 14.06], [-1.94, 9.27, 14.63], [-1.92, 16.39, 15.08], [-1.9, 10.86, 16.32], [0.0, 12.23, 16.28], [-1.94, 16.34, 17.47], [-1.9, 9.22, 17.95], [0.0, 13.2, 18.5], [-1.92, 14.5, 18.92], [-1.91, 10.16, 20.05], [0.0, 11.51, 20.2], [-1.92, 15.41, 21.13], [0.0, 16.72, 21.5], [0.0, 12.38, 22.4], [-1.92, 13.69, 22.75], [-1.92, 9.24, 23.65], [0.0, 10.57, 23.93], [-1.92, 14.57, 24.94], [0.0, 15.9, 25.22], [0.0, 11.45, 26.12], [-1.92, 12.76, 26.47], [-1.92, 8.42, 27.38], [0.0, 9.74, 27.75], [-1.92, 13.64, 28.66], [0.0, 14.97, 28.81], [0.0, 10.65, 29.96], [-1.92, 11.95, 30.36], [1.92, 11.95, 2.2], [3.85, 10.66, 2.59], [3.85, 14.98, 3.74], [1.93, 13.64, 3.9], [3.85, 9.75, 4.8], [1.93, 8.43, 5.18], [1.93, 12.78, 6.09], [3.85, 11.47, 6.43], [3.85, 15.93, 7.33], [1.93, 14.59, 7.62], [3.85, 10.6, 8.62], [1.93, 9.27, 8.91], [1.93, 13.72, 9.82], [3.85, 12.41, 10.16], [3.83, 16.77, 11.05], [1.93, 15.44, 11.45], [3.85, 11.54, 12.36], [1.93, 10.2, 12.52], [1.93, 14.52, 13.67], [3.86, 13.22, 14.06], [1.93, 9.27, 14.62], [1.93, 16.38, 15.09], [1.93, 10.89, 16.28], [3.86, 12.23, 16.28], [1.93, 16.36, 17.47], [1.93, 9.25, 17.93], [3.85, 13.2, 18.5], [1.93, 14.5, 18.89], [1.93, 10.17, 20.03], [3.85, 11.51, 20.2], [1.93, 15.41, 21.11], [3.85, 16.72, 21.5], [3.85, 12.38, 22.4], [1.93, 13.69, 22.73], [1.93, 9.24, 23.64], [3.85, 10.57, 23.93], [1.93, 14.57, 24.93], [3.85, 15.9, 25.22], [3.85, 11.45, 26.12], [1.93, 12.76, 26.46], [1.93, 8.42, 27.37], [3.85, 9.74, 27.75], [1.93, 13.64, 28.65], [3.85, 14.97, 28.81], [3.85, 10.65, 29.96], [1.92, 11.95, 30.35], [1.93, 4.67, 15.36]], "top_of_the_easiest_route_A": [[1.92, 5.89, 0.0], [0.0, 4.56, 0.0], [1.92, 0.4, 1.19], [1.92, 7.52, 1.65], [1.92, 7.52, 30.9], [1.92, 0.4, 31.36], [0.0, 14.28, 0.0], [-1.92, 12.95, 0.0], [0.0, 8.79, 1.19], [0.0, 15.91, 1.65], [0.0, 15.91, 30.9], [0.0, 8.79, 31.36], [3.85, 14.28, 0.0], [1.92, 12.95, 0.0], [3.85, 8.79, 1.19], [3.85, 15.91, 1.65], [3.85, 15.91, 30.9], [3.85, 8.79, 31.36], [0.0, 3.56, 2.2], [1.92, 2.26, 2.6], [1.92, 6.59, 3.75], [-0.0, 5.25, 3.9], [1.92, 1.35, 4.81], [-0.0, 0.03, 5.18], [-0.0, 4.38, 6.1], [1.92, 3.07, 6.44], [1.92, 7.53, 7.35], [0.0, 6.19, 7.63], [1.92, 2.19, 8.64], [-0.0, 0.86, 8.92], [0.0, 5.32, 9.83], [1.92, 4.0, 10.18], [1.92, 8.36, 11.09], [0.0, 7.04, 11.46], [1.92, 3.12, 12.38], [-0.02, 1.78, 12.49], [0.0, 6.13, 13.67], [1.91, 4.81, 14.07], [0.13, 0.95, 14.63], [0.03, 7.98, 15.1], [-0.02, 2.5, 16.32], [1.93, 3.82, 16.28], [0.01, 8.0, 17.47], [0.01, 0.84, 17.93], [1.92, 4.82, 18.48], [0.01, 6.13, 18.88], [0.0, 1.8, 20.02], [1.93, 3.14, 20.18], [0.0, 7.04, 21.09], [1.93, 8.36, 21.46], [1.93, 4.01, 22.38], [0.0, 5.32, 22.72], [0.0, 0.86, 23.62], [1.93, 2.2, 23.91], [0.0, 6.2, 24.92], [1.93, 7.53, 25.2], [1.93, 3.07, 26.11], [0.0, 4.38, 26.45], [0.0, 0.04, 27.36], [1.93, 1.36, 27.74], [0.0, 5.25, 28.64], [1.93, 6.59, 28.8], [1.92, 2.26, 29.95], [0.0, 3.56, 30.35], [-1.93, 11.95, 2.2], [0.0, 10.65, 2.6], [-0.0, 14.98, 3.75], [-1.93, 13.64, 3.9], [-0.0, 9.75, 4.81], [-1.92, 8.43, 5.18], [-1.93, 12.77, 6.1], [-0.0, 11.46, 6.44], [-0.0, 15.91, 7.35], [-1.93, 14.58, 7.63], [-0.0, 10.59, 8.64], [-1.92, 9.25, 8.93], [-1.94, 13.7, 9.83], [0.0, 12.41, 10.16], [-0.0, 16.72, 11.08], [-1.94, 15.42, 11.46], [-0.0, 11.56, 12.37], [-1.91, 10.2, 12.52], [-1.96, 14.51, 13.67], [-0.0, 13.25, 14.08], [-1.84, 9.29, 14.62], [-2.04, 16.35, 15.12], [-1.9, 10.9, 16.28], [0.0, 12.26, 16.28], [-1.94, 16.39, 17.48], [-1.91, 9.27, 17.92], [0.0, 13.24, 18.49], [-1.93, 14.52, 18.88], [-1.92, 10.2, 20.02], [0.0, 11.54, 20.18], [-1.93, 15.43, 21.09], [0.0, 16.74, 21.46], [0.0, 12.4, 22.38], [-1.92, 13.71, 22.72], [-1.92, 9.26, 23.62], [0.0, 10.59, 23.91], [-1.92, 14.59, 24.92], [0.0, 15.92, 25.2], [0.0, 11.46, 26.11], [-1.92, 12.77, 26.45], [-1.92, 8.43, 27.36], [0.0, 9.75, 27.74], [-1.92, 13.64, 28.64], [0.0, 14.98, 28.8], [0.0, 10.65, 29.95], [-1.92, 11.95, 30.35], [1.92, 11.95, 2.2], [3.85, 10.65, 2.6], [3.85, 14.98, 3.75], [1.92, 13.64, 3.9], [3.85, 9.74, 4.81], [1.92, 8.43, 5.18], [1.92, 12.77, 6.1], [3.85, 11.46, 6.44], [3.85, 15.92, 7.35], [1.93, 14.58, 7.63], [3.85, 10.58, 8.64], [1.92, 9.26, 8.92], [1.93, 13.71, 9.83], [3.85, 12.4, 10.17], [3.86, 16.75, 11.09], [1.94, 15.43, 11.46], [3.84, 11.54, 12.37], [1.92, 10.21, 12.51], [1.93, 14.54, 13.68], [3.85, 13.23, 14.08], [1.9, 9.32, 14.62], [2.04, 16.41, 15.08], [1.92, 10.91, 16.29], [3.84, 12.24, 16.28], [1.95, 16.39, 17.45], [1.92, 9.28, 17.93], [3.86, 13.22, 18.48], [1.94, 14.53, 18.87], [1.92, 10.2, 20.03], [3.85, 11.53, 20.18], [1.93, 15.43, 21.09], [3.86, 16.75, 21.46], [3.86, 12.4, 22.38], [1.93, 13.71, 22.71], [1.93, 9.26, 23.62], [3.85, 10.59, 23.91], [1.93, 14.59, 24.91], [3.85, 15.92, 25.2], [3.85, 11.46, 26.11], [1.93, 12.77, 26.44], [1.93, 8.43, 27.36], [3.85, 9.75, 27.74], [1.93, 13.64, 28.64], [3.85, 14.98, 28.8], [3.85, 10.65, 29.95], [1.93, 11.95, 30.35], [-0.31, -0.53, 15.03]]}, "notes_on_the_results": {"doubts": ["For H as an interstitial, at the boundary: in PBEsol, its lowest form has a filled level above the crystal's conduction edge, so the defect's own charge there may not be the cell's.", "For H as an interstitial, at the boundary: in r²SCAN, HSE06, DD-PBE0 and PBEsol, its highest point along [1-10] has a filled level above the crystal's conduction edge, so the defect's own charge there may not be the cell's.", "For H as an interstitial, at the boundary: in DD-PBE0, the program doubts its electronic state at its highest point along [1-10].", "For H as an interstitial, in the perfect crystal: in PBEsol, its lowest form has a filled level above the crystal's conduction edge, so the defect's own charge there may not be the cell's.", "For H as an interstitial, in the perfect crystal: in r²SCAN and PBEsol, its highest point in any direction has a filled level above the crystal's conduction edge, so the defect's own charge there may not be the cell's."]}, "run_times": ["search for forms and paths on the learned potential PET-MAD (157 atoms): 3,211 s on 16 vCPUs (Intel Xeon).", "r²SCAN relaxations of forms, paths and saddles in the DFT code, in which at least one calculation stopped for want of memory, 20 runs: 170 to 893 s each on 8 vCPUs (AMD EPYC).", "r²SCAN relaxations of forms, paths and saddles in the DFT code, 22 runs (157 to 217 atoms): 307 to 4,324 s each on 16 vCPUs (AMD EPYC).", "search for forms and paths on the learned potential PET-MAD, 11 runs (157 to 217 atoms): 3 to 2,350 s each on 8 vCPUs (AMD EPYC, Intel Xeon).", "r²SCAN relaxations of forms, paths and saddles in the DFT code, 9 runs (157 atoms): 154 to 975 s each on 8 vCPUs (AMD EPYC).", "r²SCAN single point, with a search for lower electronic states, in the DFT code, 11 runs (157 to 217 atoms): 23 to 39 s each on one H200.", "r²SCAN single point, with a search for lower electronic states, in the DFT code, 4 runs (157 to 216 atoms): 17 to 41 s each on one H100.", "HSE06 stresses of the perfect crystal, for its lattice, in the DFT code (2 atoms): 7 s on 16 vCPUs (AMD EPYC).", "HSE06 single point, with a search for lower electronic states, in the DFT code, 8 runs (156 to 217 atoms): 28 to 68 s each on one H200.", "HSE06 single point, with a search for lower electronic states, in the DFT code (157 atoms): 45 s on one H100.", "r²SCAN electronic permittivity of the perfect crystal (2 atoms): 3 s on 16 vCPUs (AMD EPYC).", "DD-PBE0 stresses of the perfect crystal, for its lattice, in the DFT code (2 atoms): 12 s on 16 vCPUs (AMD EPYC).", "DD-PBE0 single point, with a search for lower electronic states, in the DFT code (157 atoms): 43 s on one H100.", "DD-PBE0 single point, with a search for lower electronic states, in the DFT code, 8 runs (156 to 217 atoms): 31 to 53 s each on one H200.", "PBEsol stresses of the perfect crystal, for its lattice, in the DFT code (2 atoms): 3 s on 16 vCPUs (AMD EPYC).", "PBEsol single point, with a search for lower electronic states, in the DFT code, 5 runs (157 atoms): 587 to 976 s each on 8 vCPUs (AMD EPYC, Intel Xeon).", "r²SCAN single point, with a search for lower electronic states, in the DFT code (156 atoms): 178 s on 16 vCPUs (AMD EPYC).", "PBEsol single point, with a search for lower electronic states, in the DFT code, in which at least one calculation stopped for want of memory: 250 s on 8 vCPUs (AMD EPYC).", "PBEsol single point, with a search for lower electronic states, in the DFT code, 4 runs (156 to 217 atoms): 14 to 22 s each on one H200.", "r²SCAN band edges of the perfect crystal (2 atoms): 3 s on 16 vCPUs (AMD EPYC).", "HSE06 band edges of the perfect crystal (2 atoms): 5 s on 16 vCPUs (AMD EPYC).", "DD-PBE0 band edges of the perfect crystal (2 atoms): 6 s on 16 vCPUs (AMD EPYC).", "PBEsol band edges of the perfect crystal (2 atoms): 3 s on 16 vCPUs (AMD EPYC)."]}